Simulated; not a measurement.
{"formula": "Y4Pd12Al", "space_group": "Im-3m", "property": "Bader charges", "method": {"name": "r²SCAN, with Bader's analysis of the density", "program": "our DFT code", "known_error": "In our tests on over 100 crystals, our DFT code's and VASP's mean charges of an element differed by 0.01 e in the median, and by about 0.3 e at most, in perchlorates, where our DFT code's match a calculation with all the electrons."}, "notes": ["Sites are numbered by element in the order of the structure's list, and are given only where an element's atoms differ by 0.05 e or more.", "A Bader charge is not an oxidation state: in a salt it's usually smaller, and in an alloy it also counts how the atoms share the space.", "Our own script averages the atoms' charges, and gives any maximum of the density on a bond between two like atoms of a non-metal or metalloid to those atoms.", "Electrons between the atoms, as in an electride, count as an atom's unless the density has a maximum there."], "values": {"mean_charges_e": {"Y": 1.78, "Pd": -0.75, "Al": 1.93}, "charges_of_unlike_sites_e": {"Pd1": -0.58, "Pd2": -0.92}, "mean_basin_volumes_Å3": {"Y": 13.9, "Pd": 19.5, "Al": 5.6}}, "structure": {"cell": {"a": 8.382}, "sites": [["Y", "8c", 0.25, 0.25, 0.25], ["Pd", "12d", 0.25, 0, 0.5], ["Pd", "12e", 0.284, 0, 0], ["Al", "2a", 0, 0, 0]], "relaxed_in": "r²SCAN", "starting_structure": "a guess, made by putting other elements into another crystal's structure, and relaxing or resizing it with learned potentials"}, "ground_state": {"method": "r²SCAN", "program": "our DFT code", "energy_above_hull_meV_per_atom": 0, "magnetic_order": "none"}, "run_times": {"this_property": ["Our DFT code, r²SCAN single point with Bader charges (17 atoms, 9×9×9 k-mesh): 16 s on 16 vCPUs (AMD EPYC)."]}}